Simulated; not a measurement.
{"series": "W clusters on bare monoclinic WO₃(001)", "what_changes": "the number of atoms", "about": "These values are gathered from the members' own records, and the series may have further members that aren't given here. A pair of members is compared in the methods that have both. The methods disagree on it if two put it in opposite orders, each by more than any stated margin, and it's otherwise too close to tell if one is within that margin. Signs are counted likewise. A percentage is null where the mean size is within the margin. Agreement between methods doesn't show that they're right.", "quantities": [{"quantity": "heaped less flat, for the whole cluster (positive if flat is lower), in eV", "methods_and_checks": ["Slab DFT in our DFT code, on the lowest flat and heaped clusters that a search with learned potentials and DFT found. Each semilocal method relaxed those, and any hybrid's or VASP's values are single points. A positive binding is a gain. One that breaks or much stretches a bond of the slab counts as reacted, and is used only where no other was found, or where most clusters react. A cluster is heaped if an atom sits on top of others, or stands over 1.2 Å above one and clearly further from the slab, so an upright one counts. Any other is called flat, and can be tilted, puckered or even three-dimensional. Either may be a saddle. This method missed our own marks against measurements. In r²SCAN+rVV10, dimers' binding on metals had a median error of 47% (0.09 eV; always guessing the measured median gives 34%), too strong in 6 of 14, with the right sign in 10 of 11 changes over 0.1 eV. Lone atoms' binding, nearly all on metals, had a median error of 26% (0.53 eV; always guessing the measured median gives 15%), too strong in 21 of 26, with the right sign in 48 of 62 changes over 0.1 eV. Whether the flat cluster of six is the lower gave the observed wetting in 50 of 59 pairs, and wrongly said 'wets' in 9 and 'does not wet' in 0, while guessing that metals alone are wetted gets 50. No nitride, silica or passivated face was among these. The search can miss a form's lowest cluster, and the slab, its mesh or a sheet's cell can be too small. A search of twice the effort from another seed, on 25 random pairs whose surface mostly stays intact, ended over 0.1 eV lower for 8 of 129 structures and as much higher for 1 (by at most 1.2 eV, or 11% of that one's binding against free atoms). It found 6 forms that the first hadn't, and missed 3. With a denser mesh (and a metal one layer thicker) or a wider sheet, the binding per atom of 12 clusters of four against free atoms moved by at most 0.09 eV (2%). Heaped less flat moved by at most 0.11 eV (10% of its mean size), but for one case whose new search missed the lowest heap, by 2.0 eV."], "members": [{"member": "2 atoms", "note": "Its heaped form reaches 1.7 Å deeper than the flat one, into the surface or a hollow of it, and so isn't a mound on top. A reacted structure lies 1.0 eV lower in r²SCAN+rVV10. Its own record lists doubts.", "r²SCAN+rVV10": -0.02, "PBEsol": 0.16, "rev-vdW-DF2": 0.06, "HSE06+D3(BJ)": -0.06}, {"member": "3 atoms", "note": "Its flat form's atoms differ in height by 1.0 Å, so that form isn't a level layer. A reacted structure lies 1.2 eV lower in r²SCAN+rVV10. Its own record lists doubts.", "r²SCAN+rVV10": -0.12, "PBEsol": 0.35}, {"member": "4 atoms", "note": "A reacted structure lies 0.6 eV lower in r²SCAN+rVV10. Its own record lists doubts.", "r²SCAN+rVV10": 0.33, "PBEsol": 0.42, "rev-vdW-DF2": 0.3, "HSE06+D3(BJ)": 0.22}, {"member": "5 atoms", "note": "Its flat form's atoms differ in height by 1.5 Å, so that form isn't a level layer. Its own record lists doubts.", "r²SCAN+rVV10": -1.75, "PBEsol": -1.82, "rev-vdW-DF2": -1.93}, {"member": "6 atoms", "note": "Its flat form's atoms differ in height by 1.6 Å, so that form isn't a level layer. Its own record lists doubts.", "r²SCAN+rVV10": -2.38, "PBEsol": -2.2, "rev-vdW-DF2": -2.43, "HSE06+D3(BJ)": -2.44}], "agreement": {"margin": 0.05, "all methods": {"on_each_member's_sign": {"agree": 3, "disagree": 2}, "on_each_pair's_order": {"agree": 9, "disagree": 1}}, "PBEsol against r²SCAN+rVV10": {"on_each_member's_sign": {"agree": 3, "disagree": 1, "too_close_to_tell": 1}, "on_each_pair's_order": {"agree": 9, "disagree": 1}, "mean_difference": 0.17, "mean_absolute_difference_as_percent_of_the_mean_size": 21.5, "mean_absolute_difference_in_changes_between_members_as_percent_of_their_mean_size": 16.4}, "rev-vdW-DF2 against r²SCAN+rVV10": {"on_each_member's_sign": {"agree": 3, "disagree": 0, "too_close_to_tell": 1}, "on_each_pair's_order": {"agree": 6, "disagree": 0}, "mean_difference": -0.045, "mean_absolute_difference_as_percent_of_the_mean_size": 7.6, "mean_absolute_difference_in_changes_between_members_as_percent_of_their_mean_size": 8.1}, "HSE06+D3(BJ) against r²SCAN+rVV10": {"on_each_member's_sign": {"agree": 2, "disagree": 0, "too_close_to_tell": 1}, "on_each_pair's_order": {"agree": 3, "disagree": 0}, "mean_difference": -0.07, "mean_absolute_difference_as_percent_of_the_mean_size": 7.7, "mean_absolute_difference_in_changes_between_members_as_percent_of_their_mean_size": 2.6}}}, {"quantity": "binding of the last atom, against a lone adatom, in eV", "methods_and_checks": ["Slab DFT in our DFT code, on the lowest flat and heaped clusters that a search with learned potentials and DFT found. Each semilocal method relaxed those, and any hybrid's or VASP's values are single points. A positive binding is a gain. One that breaks or much stretches a bond of the slab counts as reacted, and is used only where no other was found, or where most clusters react. A cluster is heaped if an atom sits on top of others, or stands over 1.2 Å above one and clearly further from the slab, so an upright one counts. Any other is called flat, and can be tilted, puckered or even three-dimensional. Either may be a saddle. This method missed our own marks against measurements. In r²SCAN+rVV10, dimers' binding on metals had a median error of 47% (0.09 eV; always guessing the measured median gives 34%), too strong in 6 of 14, with the right sign in 10 of 11 changes over 0.1 eV. Lone atoms' binding, nearly all on metals, had a median error of 26% (0.53 eV; always guessing the measured median gives 15%), too strong in 21 of 26, with the right sign in 48 of 62 changes over 0.1 eV. Whether the flat cluster of six is the lower gave the observed wetting in 50 of 59 pairs, and wrongly said 'wets' in 9 and 'does not wet' in 0, while guessing that metals alone are wetted gets 50. No nitride, silica or passivated face was among these. The search can miss a form's lowest cluster, and the slab, its mesh or a sheet's cell can be too small. A search of twice the effort from another seed, on 25 random pairs whose surface mostly stays intact, ended over 0.1 eV lower for 8 of 129 structures and as much higher for 1 (by at most 1.2 eV, or 11% of that one's binding against free atoms). It found 6 forms that the first hadn't, and missed 3. With a denser mesh (and a metal one layer thicker) or a wider sheet, the binding per atom of 12 clusters of four against free atoms moved by at most 0.09 eV (2%). Heaped less flat moved by at most 0.11 eV (10% of its mean size), but for one case whose new search missed the lowest heap, by 2.0 eV."], "members": [{"member": "2 atoms", "note": "Its heaped form reaches 1.7 Å deeper than the flat one, into the surface or a hollow of it, and so isn't a mound on top. A reacted structure lies 1.0 eV lower in r²SCAN+rVV10. Its own record lists doubts.", "r²SCAN+rVV10": -1.27, "PBEsol": -0.97, "rev-vdW-DF2": -0.68, "HSE06+D3(BJ)": -0.96}, {"member": "3 atoms", "note": "In r²SCAN+rVV10 the lone adatom has sunk into the surface, while 1 of the 3 atoms of the cluster that the energies use lies over 1.5 Å higher. So its bindings against lone adatoms include the cost of bringing those up, and don't say how atoms bind when they meet on top of the surface. Its flat form's atoms differ in height by 1.0 Å, so that form isn't a level layer. A reacted structure lies 1.2 eV lower in r²SCAN+rVV10. Its own record lists doubts.", "r²SCAN+rVV10": -0.31, "PBEsol": -0.37, "rev-vdW-DF2": -0.37}, {"member": "4 atoms", "note": "A reacted structure lies 0.6 eV lower in r²SCAN+rVV10. Its own record lists doubts.", "r²SCAN+rVV10": -0.43, "PBEsol": -0.7, "rev-vdW-DF2": 0.0}, {"member": "5 atoms", "note": "In r²SCAN+rVV10 the lone adatom has sunk into the surface, while 2 of the 5 atoms of the cluster that the energies use lie over 1.5 Å higher. So its bindings against lone adatoms include the cost of bringing those up, and don't say how atoms bind when they meet on top of the surface. Its flat form's atoms differ in height by 1.5 Å, so that form isn't a level layer. Its own record lists doubts.", "r²SCAN+rVV10": -0.04, "PBEsol": -0.29, "rev-vdW-DF2": 0.22}, {"member": "6 atoms", "note": "In r²SCAN+rVV10 the lone adatom has sunk into the surface, while 5 of the 6 atoms of the cluster that the energies use lie over 1.5 Å higher. So its bindings against lone adatoms include the cost of bringing those up, and don't say how atoms bind when they meet on top of the surface. Its flat form's atoms differ in height by 1.6 Å, so that form isn't a level layer. Its own record lists doubts.", "r²SCAN+rVV10": -0.47, "PBEsol": -0.7, "rev-vdW-DF2": -0.17}], "agreement": {"margin": 0.05, "all methods": {"on_each_member's_sign": {"agree": 3, "disagree": 1, "too_close_to_tell": 1}, "on_each_pair's_order": {"agree": 7, "disagree": 2, "too_close_to_tell": 1}}, "PBEsol against r²SCAN+rVV10": {"on_each_member's_sign": {"agree": 4, "disagree": 0, "too_close_to_tell": 1}, "on_each_pair's_order": {"agree": 9, "disagree": 0, "too_close_to_tell": 1}, "mean_difference": -0.102, "mean_absolute_difference_as_percent_of_the_mean_size": 44.0, "mean_absolute_difference_in_changes_between_members_as_percent_of_their_mean_size": 50.8}, "rev-vdW-DF2 against r²SCAN+rVV10": {"on_each_member's_sign": {"agree": 3, "disagree": 0, "too_close_to_tell": 2}, "on_each_pair's_order": {"agree": 7, "disagree": 2, "too_close_to_tell": 1}, "mean_difference": 0.304, "mean_absolute_difference_as_percent_of_the_mean_size": 65.1, "mean_absolute_difference_in_changes_between_members_as_percent_of_their_mean_size": 56.1}}}, {"quantity": "energy per atom over the bulk metal, in eV", "methods_and_checks": ["Slab DFT in our DFT code, on the lowest flat and heaped clusters that a search with learned potentials and DFT found. Each semilocal method relaxed those, and any hybrid's or VASP's values are single points. A positive binding is a gain. One that breaks or much stretches a bond of the slab counts as reacted, and is used only where no other was found, or where most clusters react. A cluster is heaped if an atom sits on top of others, or stands over 1.2 Å above one and clearly further from the slab, so an upright one counts. Any other is called flat, and can be tilted, puckered or even three-dimensional. Either may be a saddle. This method missed our own marks against measurements. In r²SCAN+rVV10, dimers' binding on metals had a median error of 47% (0.09 eV; always guessing the measured median gives 34%), too strong in 6 of 14, with the right sign in 10 of 11 changes over 0.1 eV. Lone atoms' binding, nearly all on metals, had a median error of 26% (0.53 eV; always guessing the measured median gives 15%), too strong in 21 of 26, with the right sign in 48 of 62 changes over 0.1 eV. Whether the flat cluster of six is the lower gave the observed wetting in 50 of 59 pairs, and wrongly said 'wets' in 9 and 'does not wet' in 0, while guessing that metals alone are wetted gets 50. No nitride, silica or passivated face was among these. The search can miss a form's lowest cluster, and the slab, its mesh or a sheet's cell can be too small. A search of twice the effort from another seed, on 25 random pairs whose surface mostly stays intact, ended over 0.1 eV lower for 8 of 129 structures and as much higher for 1 (by at most 1.2 eV, or 11% of that one's binding against free atoms). It found 6 forms that the first hadn't, and missed 3. With a denser mesh (and a metal one layer thicker) or a wider sheet, the binding per atom of 12 clusters of four against free atoms moved by at most 0.09 eV (2%). Heaped less flat moved by at most 0.11 eV (10% of its mean size), but for one case whose new search missed the lowest heap, by 2.0 eV."], "members": [{"member": "2 atoms", "note": "Its heaped form reaches 1.7 Å deeper than the flat one, into the surface or a hollow of it, and so isn't a mound on top. A reacted structure lies 1.0 eV lower in r²SCAN+rVV10. Its own record lists doubts.", "r²SCAN+rVV10": 2.47, "PBEsol": 2.09, "rev-vdW-DF2": 2.21}, {"member": "3 atoms", "note": "Its flat form's atoms differ in height by 1.0 Å, so that form isn't a level layer. A reacted structure lies 1.2 eV lower in r²SCAN+rVV10. Its own record lists doubts.", "r²SCAN+rVV10": 2.36, "PBEsol": 2.06, "rev-vdW-DF2": 2.22}, {"member": "4 atoms", "note": "A reacted structure lies 0.6 eV lower in r²SCAN+rVV10. Its own record lists doubts.", "r²SCAN+rVV10": 2.33, "PBEsol": 2.12, "rev-vdW-DF2": 2.14}, {"member": "5 atoms", "note": "Its flat form's atoms differ in height by 1.5 Å, so that form isn't a level layer. Its own record lists doubts.", "r²SCAN+rVV10": 2.24, "PBEsol": 2.07, "rev-vdW-DF2": 2.04}, {"member": "6 atoms", "note": "Its flat form's atoms differ in height by 1.6 Å, so that form isn't a level layer. Its own record lists doubts.", "r²SCAN+rVV10": 2.25, "PBEsol": 2.11, "rev-vdW-DF2": 2.04}], "agreement": {"margin": 0.04, "all methods": {"on_each_member's_sign": {"agree": 5, "disagree": 0}, "on_each_pair's_order": {"agree": 1, "disagree": 2, "too_close_to_tell": 7}}, "PBEsol against r²SCAN+rVV10": {"on_each_member's_sign": {"agree": 5, "disagree": 0}, "on_each_pair's_order": {"agree": 1, "disagree": 1, "too_close_to_tell": 8}, "mean_difference": -0.24, "mean_absolute_difference_as_percent_of_the_mean_size": 10.3, "mean_absolute_difference_in_changes_between_members_as_percent_of_their_mean_size": 107.0}, "rev-vdW-DF2 against r²SCAN+rVV10": {"on_each_member's_sign": {"agree": 5, "disagree": 0}, "on_each_pair's_order": {"agree": 7, "disagree": 0, "too_close_to_tell": 3}, "mean_difference": -0.2, "mean_absolute_difference_as_percent_of_the_mean_size": 8.6, "mean_absolute_difference_in_changes_between_members_as_percent_of_their_mean_size": 45.6}}}]}